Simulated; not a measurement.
{"material": "amorphous As₁₄Sb₁₀Si₉S₆₇", "family": "chalcogenide glasses", "design": {"Ge": 0, "As": 14, "Sb": 10, "Si": 9, "Ga": 0, "chalcogens": {"S": 100}}, "nominal_atomic_percent": {"As": 14, "Sb": 10, "Si": 9, "S": 67.0}, "method": "One small cell of this glass. Two learned potentials were used, both NEPs fitted to r²SCAN-D3. The second is the first, fitted further with 1,739 structures of Sb with S, Se or Te. The second quenched this cell from the melt, at the density of its own larger glasses. The first's quench, which is also among the runs, only gave the glass's own record its density. r²SCAN-D3 in the DFT code relaxed the atoms without spin, with the volume held, and HSE06 was run on the result. A gap lies between a cell's highest filled and lowest empty levels at Γ. The gap without tail states leaves about four orbitals per hundred atoms out of each band. The formation energy is from the elements' crystals, with no correction. The quench is many orders of magnitude faster than any real melt's, and the glass has no hydrogen or pores, so a deposited film may be denser or lighter. This composition may crystallise or unmix when it is really melted. The potentials' structures are approximate, which can leave the gaps a little too narrow, and the second's haven't been compared with measurements. No glass with Sb and without Ge was compared with measurements.", "check_against_measurements": "None of these values has been checked against measurements.", "atoms_in_the_cell": {"As": 10, "S": 52, "Sb": 8, "Si": 7}, "shows_crystalline_order": false, "formation_energy_ev_per_atom": -0.243, "r2scan_gap_ev": null, "r2scan_gap_without_tail_states_ev": 2.272, "hse06_gap_ev": null, "hse06_gap_without_tail_states_ev": 2.888, "relaxation": {"converged": true, "largest_force_left_ev_per_angstrom": 0.025}, "structure_from_the_learned_potential": {"cubic_cell_side_angstrom": 12.874, "positions_angstrom": {"As": [[3.257, 9.086, 7.937], [12.009, 12.144, 5.981], [10.32, 3.921, 1.39], [7.627, 7.359, 1.725], [4.92, 7.648, 3.383], [1.214, 11.616, 8.998], [8.533, 2.428, 11.656], [1.466, 8.126, 5.089], [7.57, 1.333, 3.389], [11.446, 5.262, 10.567]], "S": [[11.237, 1.402, 6.2], [5.942, 11.82, 5.786], [12.865, 12.638, 3.855], [3.893, 10.957, 11.013], [4.109, 7.315, 6.653], [9.793, 1.177, 2.952], [10.711, 6.02, 0.508], [0.233, 6.2, 5.326], [0.845, 3.509, 3.532], [6.591, 1.368, 11.457], [9.06, 8.107, 3.338], [2.986, 10.499, 3.224], [11.014, 7.342, 9.838], [6.018, 8.272, 11.254], [11.943, 6.675, 2.035], [8.189, 3.629, 0.663], [5.915, 11.103, 7.706], [8.717, 12.033, 9.144], [5.817, 6.35, 12.041], [3.306, 2.976, 10.879], [8.42, 5.626, 10.173], [3.047, 8.368, 0.331], [8.964, 9.374, 12.112], [6.454, 5.064, 10.58], [1.178, 12.422, 6.894], [10.851, 9.782, 12.647], [12.627, 9.299, 4.067], [9.69, 0.559, 12.282], [9.231, 11.079, 4.87], [1.123, 8.825, 7.21], [12.007, 10.738, 9.328], [3.697, 0.565, 8.465], [8.385, 2.646, 8.074], [0.884, 5.371, 10.544], [4.194, 3.778, 4.983], [6.193, 9.067, 2.157], [2.516, 4.942, 0.737], [11.336, 4.408, 8.307], [11.208, 6.873, 5.525], [3.237, 1.77, 2.086], [2.951, 7.825, 9.819], [4.17, 11.601, 0.118], [5.63, 8.135, 5.548], [6.341, 5.933, 2.947], [5.222, 1.862, 7.978], [0.737, 10.944, 0.995], [1.753, 3.215, 7.743], [7.069, 12.326, 2.263], [0.394, 2.65, 0.077], [0.72, 0.741, 10.065], [9.62, 4.587, 3.469], [7.779, 10.455, 8.229]], "Sb": [[10.705, 1.872, 8.569], [7.817, 11.973, 11.506], [2.572, 2.0, 4.441], [8.925, 4.993, 7.813], [9.469, 11.619, 2.451], [4.084, 4.006, 7.428], [12.493, 8.92, 10.965], [8.086, 0.188, 5.742]], "Si": [[2.282, 1.925, 9.334], [10.452, 6.53, 3.556], [0.855, 10.837, 3.151], [1.694, 3.97, 11.882], [1.733, 3.198, 1.662], [3.955, 8.874, 11.347], [2.782, 10.322, 1.102]]}}, "structure_relaxed_by_dft": {"cubic_cell_side_angstrom": 12.874, "positions_angstrom": {"As": [[3.223, 9.088, 7.935], [11.889, 12.216, 5.997], [10.189, 3.469, 1.408], [7.845, 7.095, 2.211], [5.094, 7.632, 3.747], [1.008, 11.796, 9.066], [9.053, 2.012, 11.461], [1.809, 8.212, 5.049], [7.448, 1.542, 3.274], [11.406, 5.406, 11.06]], "S": [[11.556, 1.593, 6.218], [5.664, 12.087, 5.986], [12.683, 12.604, 3.833], [3.837, 11.146, 11.085], [4.931, 7.711, 7.195], [9.727, 1.369, 3.101], [10.617, 5.879, 0.434], [1.102, 6.143, 4.464], [0.468, 3.238, 3.457], [7.148, 1.309, 10.711], [9.556, 7.911, 3.568], [3.085, 10.714, 3.267], [11.007, 7.39, 10.082], [6.118, 8.51, 11.317], [12.227, 6.216, 1.712], [8.204, 3.179, 0.472], [5.696, 11.594, 8.005], [8.763, 11.191, 9.173], [5.987, 6.518, 11.974], [3.12, 3.102, 10.729], [8.196, 4.856, 10.153], [3.117, 8.532, 0.376], [8.94, 9.491, 12.683], [6.18, 5.242, 10.408], [1.15, 11.997, 6.816], [10.941, 9.646, 0.168], [12.863, 9.306, 4.23], [9.841, 12.872, 12.269], [9.01, 11.264, 4.885], [1.292, 8.068, 7.23], [11.89, 10.806, 9.409], [3.513, 0.929, 8.144], [8.071, 3.482, 6.67], [0.759, 5.613, 11.146], [3.967, 3.67, 4.739], [6.442, 8.895, 2.442], [2.741, 4.515, 0.913], [10.952, 4.247, 8.207], [12.042, 6.087, 5.18], [2.961, 1.328, 2.376], [2.916, 7.97, 9.898], [4.265, 11.789, 0.147], [5.858, 8.678, 5.647], [6.515, 5.876, 3.603], [5.045, 2.31, 8.118], [0.789, 11.074, 1.039], [1.621, 3.664, 7.573], [7.016, 12.545, 2.11], [0.399, 2.406, 0.05], [0.337, 1.083, 9.641], [9.49, 4.593, 3.256], [7.136, 10.195, 8.414]], "Sb": [[9.74, 2.049, 7.869], [7.856, 11.674, 11.477], [2.216, 1.941, 4.674], [8.901, 5.487, 7.818], [9.342, 11.801, 2.475], [3.966, 4.308, 7.089], [12.45, 9.089, 11.179], [7.825, 0.335, 5.72]], "Si": [[2.068, 2.199, 9.074], [10.864, 6.262, 3.385], [0.919, 10.897, 3.181], [1.665, 3.885, 12.067], [1.647, 2.864, 1.754], [4.048, 9.023, 11.377], [2.854, 10.53, 1.145]]}}, "notes_on_the_results": {"why_null": "Values of r2scan_gap_ev and hse06_gap_ev that aren't known to be sound are left out."}, "run_times": ["the first learned potential's quench at 0.5 K/ps in LAMMPS, 4 melts to a run, 4 runs (400 atoms): 4,534 to 6,207 s each on 4 vCPUs (AMD EPYC, Intel Xeon).", "the second learned potential's quench at 0.5 K/ps in LAMMPS, 16 melts to a run: 5,872 s on 16 vCPUs (AMD EPYC).", "the second learned potential's quench of small cells in LAMMPS, 6 cells to a run: 122 s on 8 vCPUs (AMD EPYC).", "r²SCAN-D3 relaxation of the atoms in the DFT code, 6 cells to a run: 557 s on 16 vCPUs (Intel Xeon).", "HSE06 single point, 6 cells to a run: 196 s on 16 vCPUs (Intel Xeon).", "r²SCAN-D3 single point, 6 cells to a run: 97 s on 16 vCPUs (Intel Xeon)."]}